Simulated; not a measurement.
{"series": "Thermal ALD from Mo((CH3)3CN)2(N(CH3)2)2 and SiH2Cl2", "what_changes": "the film or its face", "about": "These values are gathered from the members' own records, and the series may have further members that aren't given here. A pair of members is compared in the methods that have both. The methods disagree on it if two put it in opposite orders, each by more than any stated margin, and it's otherwise too close to tell if one is within that margin. Signs are counted likewise. A percentage is null where the mean size is within the margin. Agreement between methods doesn't show that they're right.", "quantities": [{"quantity": "the lowest temperature at which the precursor by itself goes on depositing its metal, or a carbide, nitride, oxide or phosphide of it, in K", "methods_and_checks": ["Our own mean-field simulations of thermal ALD on one face of the film, every 25 °C from 50 to 650 °C, with rate constants from plane-wave DFT: rev-vdW-DF2's structures and vibrations, and each functional's single points. Doses are 10 Pa of the precursor for 2 s and 100 Pa of each co-reactant for 10 s. optB88-vdW is close kin to rev-vdW-DF2, and RPBE has no dispersion, which can give a molecule a false barrier to landing. The model has only the film's own surface and buries free carbon only where a quantity says so, so it can miss the decomposition that ends a real window. It assumes that by-products never return, so that an uphill cycle can run, that a dose of Si or B limits itself, and that just one layer of a compound film can react in a cycle, and mixes freely. It also assumes that H and a co-reactant's own species don't crowd the precursor's, though in DFT's layers they do. Many windows rest on that, so a note gives rev-vdW-DF2's value with shared crowding where it differs. Each cycle has its own list of steps, whose choice can change a carbon-bearing precursor's growth hundreds of times, and decide whether there is any. A full layer can jam, since a step's products need their whole size in it, which can give a false lack of growth. Growth can be very sensitive to those sizes: making one residue 7% smaller cut one cycle's a hundredfold, and giving fragments that differ only in H their own sizes, in place of one, moved some onsets by over 200 K, in several functionals alike. Growth counts as the film's where it's near its composition, the precursor doesn't go on depositing with its residues, and no one foreign solid stays favoured, with over one atom a nm² of its foreign elements on the face, through all the doses (in unlimited growth, the precursor's) of the last cycle, or of most of the last ones where they swing. One usually is after some dose, so a real film may be impure. Growth doesn't count as self-limited where a longer dose of the precursor, or of a co-reactant with Al or Zn, was found to raise the deposit steeply, to several layers. All four functionals put every checked deposition from a halide, a carbonyl or RuO4 too far uphill, by about half of its enthalpy's mean size, so a lack of growth, or etching, may be false even where they agree. This model missed our pass mark against published processes (70% of each outcome right, and temperatures within 50 K, better than guessing their median and 75% in order). So did an earlier version, whose cases guided its changes. It ran at its own doses, on flat faces, and is fitted to no case, but wasn't built blind to any. Growth counted, self-limited or not, at any temperature that the paper tried, unless one foreign solid stayed favoured. The figures are rev-vdW-DF2's. Its new cases are too few for a pass. Of 6 processes that grew the metal, it grew it in 3, but all of those are just old cases with one more dose. In 6 that grew an oxide or a nitride, it grew no metal, but nothing else either. For 7 precursors, its temperatures of decomposition were a mean 219 K from the published ones (42% of the absolute temperature; +162 K with its sign), or 120 K (23%; +40 K) if their carbon can become graphite, against 85 K for guessing their median. Many of the published ones are only upper bounds, and one is disputed. On the old cases, which are no test of the changes, it grew the metal in 19 of the 24 that did (RPBE in 4, and rev-vdW-DF2 in 2 if every adsorbate crowds every other), and wrongly in 3 of the 11 that didn't. It was off by 78 K (16%; +58 K) in 18 lowest reported temperatures of growth, against 47 K for guessing, and by 267 K (50%; +255 K) in 8 of decomposition, or 126 K (24%; +37 K) with graphite, against 86 K. Temperatures outside 50 to 650 °C count as those ends, and without graphite 9 of the 15 precursors didn't decompose below 650 °C. Most of the processes that grew the metal burn the ligands of Ru, Rh or Ir, and none confirms the model's growth from a chloride, or of a silicide or an aluminide. The model also missed our pass mark on published processes for Co, Cu, Ni, Pt, W and four nitrides, with no silicide or aluminide among them. They were listed beforehand, but the model was then changed after runs on closely related cycles, and a few weren't calculated. In rev-vdW-DF2 it grew the metal in 13 of 15 that did (7 if every adsorbate crowds every other, and 4 in RPBE), though two of those were only a Cu precursor's own decomposition. The count stayed at 13 until more of nitrogen's steps were added, which made it 14, but that came after these results had been seen, so the gain is no test. It grew the metal in just 2 of 12 more that had been set aside as poorer tests. It grew a conducting nitride in 2 of 10 that did, and only from 450 °C. Of 28 that gave an oxide, another nitride or nothing, it wrongly grew the conductor in 11 (4 with that crowding), and nothing in 14. With O₂ or O₃ as the only co-reactant, all 12 processes of Co, Cu, Ni and W really gave oxides, but it gave the metal in 7. It was off by a mean 122 K (23% of the absolute temperature; +89 K with its sign) in 11 lowest reported temperatures of growth, most of all on the nitrides, against 79 K for guessing their median. In 11 temperatures of decomposition, many only bounds and none on Cu or Ni, it was off by 264 K (51%; +264 K), or 135 K (26%; +84 K) with graphite, against 66 K. Those figures count as 650 °C the 2 that didn't grow below that, and the 7 that didn't decompose (1 with graphite)."], "members": [{"member": "Mo₃Si(110)", "note": "No temperature can be given in RPBE. With shared crowding, 523 K. Any metal from the precursor by itself grows at this compound face's rates, though it would soon cover the face, so such growth may be false. The precursor's carbon has no sink in the model's main runs, so any that stays shuts the face, and limits the growth by assumption. A lack of deposition by the precursor alone, or a window's upper end, is therefore no sign that it's stable. In the other limit, if its carbon can also become graphite with no barrier, which may be too easy, the precursor alone first goes on depositing at 250 °C in rev-vdW-DF2. Only bare C atoms and chains become graphite, so any other fragments can jam the face, and delay that by over 100 K. Near or below the simulated amounts of N*, DFT's layers rebuild the face or react, so their saturation is unsure, and a real face may go on reacting.", "rev-vdW-DF2": 548.0, "r²SCAN+rVV10": 623.0, "optB88-vdW": 573.0}, {"member": "Mo₅Si₃(110)", "note": "No temperature can be given in RPBE. Any metal from the precursor by itself grows at this compound face's rates, though it would soon cover the face, so such growth may be false. The precursor's carbon has no sink in the model's main runs, so any that stays shuts the face, and limits the growth by assumption. A lack of deposition by the precursor alone, or a window's upper end, is therefore no sign that it's stable. In the other limit, if its carbon can also become graphite with no barrier, which may be too easy, the precursor alone first goes on depositing at 475 °C in rev-vdW-DF2. Only bare C atoms and chains become graphite, so any other fragments can jam the face, and delay that by over 100 K. Near or below the simulated amounts of N*, DFT's layers rebuild the face or react, so their saturation is unsure, and a real face may go on reacting.", "rev-vdW-DF2": 748.0, "r²SCAN+rVV10": 848.0, "optB88-vdW": 798.0}], "agreement": {"margin": 25.0, "all methods": {"on_each_member's_sign": {"agree": 2, "disagree": 0}, "on_each_pair's_order": {"agree": 1, "disagree": 0}}, "r²SCAN+rVV10 against rev-vdW-DF2": {"on_each_member's_sign": {"agree": 2, "disagree": 0}, "on_each_pair's_order": {"agree": 1, "disagree": 0}, "mean_difference": 87.5, "mean_absolute_difference_as_percent_of_the_mean_size": 13.5, "mean_absolute_difference_in_changes_between_members_as_percent_of_their_mean_size": 12.5}, "optB88-vdW against rev-vdW-DF2": {"on_each_member's_sign": {"agree": 2, "disagree": 0}, "on_each_pair's_order": {"agree": 1, "disagree": 0}, "mean_difference": 37.5, "mean_absolute_difference_as_percent_of_the_mean_size": 5.8, "mean_absolute_difference_in_changes_between_members_as_percent_of_their_mean_size": 12.5}}}, {"quantity": "the lowest temperature at which one dose of the precursor by itself leaves a C atom a nm² in broken ligands, in K", "methods_and_checks": ["Our own mean-field simulations of thermal ALD on one face of the film, every 25 °C from 50 to 650 °C, with rate constants from plane-wave DFT: rev-vdW-DF2's structures and vibrations, and each functional's single points. Doses are 10 Pa of the precursor for 2 s and 100 Pa of each co-reactant for 10 s. optB88-vdW is close kin to rev-vdW-DF2, and RPBE has no dispersion, which can give a molecule a false barrier to landing. The model has only the film's own surface and buries free carbon only where a quantity says so, so it can miss the decomposition that ends a real window. It assumes that by-products never return, so that an uphill cycle can run, that a dose of Si or B limits itself, and that just one layer of a compound film can react in a cycle, and mixes freely. It also assumes that H and a co-reactant's own species don't crowd the precursor's, though in DFT's layers they do. Many windows rest on that, so a note gives rev-vdW-DF2's value with shared crowding where it differs. Each cycle has its own list of steps, whose choice can change a carbon-bearing precursor's growth hundreds of times, and decide whether there is any. A full layer can jam, since a step's products need their whole size in it, which can give a false lack of growth. Growth can be very sensitive to those sizes: making one residue 7% smaller cut one cycle's a hundredfold, and giving fragments that differ only in H their own sizes, in place of one, moved some onsets by over 200 K, in several functionals alike. Growth counts as the film's where it's near its composition, the precursor doesn't go on depositing with its residues, and no one foreign solid stays favoured, with over one atom a nm² of its foreign elements on the face, through all the doses (in unlimited growth, the precursor's) of the last cycle, or of most of the last ones where they swing. One usually is after some dose, so a real film may be impure. Growth doesn't count as self-limited where a longer dose of the precursor, or of a co-reactant with Al or Zn, was found to raise the deposit steeply, to several layers. All four functionals put every checked deposition from a halide, a carbonyl or RuO4 too far uphill, by about half of its enthalpy's mean size, so a lack of growth, or etching, may be false even where they agree. This model missed our pass mark against published processes (70% of each outcome right, and temperatures within 50 K, better than guessing their median and 75% in order). So did an earlier version, whose cases guided its changes. It ran at its own doses, on flat faces, and is fitted to no case, but wasn't built blind to any. Growth counted, self-limited or not, at any temperature that the paper tried, unless one foreign solid stayed favoured. The figures are rev-vdW-DF2's. Its new cases are too few for a pass. Of 6 processes that grew the metal, it grew it in 3, but all of those are just old cases with one more dose. In 6 that grew an oxide or a nitride, it grew no metal, but nothing else either. For 7 precursors, its temperatures of decomposition were a mean 219 K from the published ones (42% of the absolute temperature; +162 K with its sign), or 120 K (23%; +40 K) if their carbon can become graphite, against 85 K for guessing their median. Many of the published ones are only upper bounds, and one is disputed. On the old cases, which are no test of the changes, it grew the metal in 19 of the 24 that did (RPBE in 4, and rev-vdW-DF2 in 2 if every adsorbate crowds every other), and wrongly in 3 of the 11 that didn't. It was off by 78 K (16%; +58 K) in 18 lowest reported temperatures of growth, against 47 K for guessing, and by 267 K (50%; +255 K) in 8 of decomposition, or 126 K (24%; +37 K) with graphite, against 86 K. Temperatures outside 50 to 650 °C count as those ends, and without graphite 9 of the 15 precursors didn't decompose below 650 °C. Most of the processes that grew the metal burn the ligands of Ru, Rh or Ir, and none confirms the model's growth from a chloride, or of a silicide or an aluminide. The model also missed our pass mark on published processes for Co, Cu, Ni, Pt, W and four nitrides, with no silicide or aluminide among them. They were listed beforehand, but the model was then changed after runs on closely related cycles, and a few weren't calculated. In rev-vdW-DF2 it grew the metal in 13 of 15 that did (7 if every adsorbate crowds every other, and 4 in RPBE), though two of those were only a Cu precursor's own decomposition. The count stayed at 13 until more of nitrogen's steps were added, which made it 14, but that came after these results had been seen, so the gain is no test. It grew the metal in just 2 of 12 more that had been set aside as poorer tests. It grew a conducting nitride in 2 of 10 that did, and only from 450 °C. Of 28 that gave an oxide, another nitride or nothing, it wrongly grew the conductor in 11 (4 with that crowding), and nothing in 14. With O₂ or O₃ as the only co-reactant, all 12 processes of Co, Cu, Ni and W really gave oxides, but it gave the metal in 7. It was off by a mean 122 K (23% of the absolute temperature; +89 K with its sign) in 11 lowest reported temperatures of growth, most of all on the nitrides, against 79 K for guessing their median. In 11 temperatures of decomposition, many only bounds and none on Cu or Ni, it was off by 264 K (51%; +264 K), or 135 K (26%; +84 K) with graphite, against 66 K. Those figures count as 650 °C the 2 that didn't grow below that, and the 7 that didn't decompose (1 with graphite)."], "members": [{"member": "Mo₃Si(110)", "note": "None up to 923 K in RPBE. Perhaps lower in rev-vdW-DF2. Any metal from the precursor by itself grows at this compound face's rates, though it would soon cover the face, so such growth may be false. The precursor's carbon has no sink in the model's main runs, so any that stays shuts the face, and limits the growth by assumption. A lack of deposition by the precursor alone, or a window's upper end, is therefore no sign that it's stable. In the other limit, if its carbon can also become graphite with no barrier, which may be too easy, the precursor alone first goes on depositing at 250 °C in rev-vdW-DF2. Only bare C atoms and chains become graphite, so any other fragments can jam the face, and delay that by over 100 K. Near or below the simulated amounts of N*, DFT's layers rebuild the face or react, so their saturation is unsure, and a real face may go on reacting.", "rev-vdW-DF2": 323.0, "r²SCAN+rVV10": 348.0, "optB88-vdW": 348.0}, {"member": "Mo₅Si₃(110)", "note": "None up to 923 K in RPBE. Perhaps lower in rev-vdW-DF2, r²SCAN+rVV10 and optB88-vdW. Any metal from the precursor by itself grows at this compound face's rates, though it would soon cover the face, so such growth may be false. The precursor's carbon has no sink in the model's main runs, so any that stays shuts the face, and limits the growth by assumption. A lack of deposition by the precursor alone, or a window's upper end, is therefore no sign that it's stable. In the other limit, if its carbon can also become graphite with no barrier, which may be too easy, the precursor alone first goes on depositing at 475 °C in rev-vdW-DF2. Only bare C atoms and chains become graphite, so any other fragments can jam the face, and delay that by over 100 K. Near or below the simulated amounts of N*, DFT's layers rebuild the face or react, so their saturation is unsure, and a real face may go on reacting.", "rev-vdW-DF2": 323.0, "r²SCAN+rVV10": 323.0, "optB88-vdW": 323.0}], "agreement": {"margin": 25.0, "all methods": {"on_each_member's_sign": {"agree": 2, "disagree": 0}, "on_each_pair's_order": {"agree": 0, "disagree": 0, "too_close_to_tell": 1}}, "r²SCAN+rVV10 against rev-vdW-DF2": {"on_each_member's_sign": {"agree": 2, "disagree": 0}, "on_each_pair's_order": {"agree": 0, "disagree": 0, "too_close_to_tell": 1}, "mean_difference": 12.5, "mean_absolute_difference_as_percent_of_the_mean_size": 3.9, "mean_absolute_difference_in_changes_between_members_as_percent_of_their_mean_size": null}, "optB88-vdW against rev-vdW-DF2": {"on_each_member's_sign": {"agree": 2, "disagree": 0}, "on_each_pair's_order": {"agree": 0, "disagree": 0, "too_close_to_tell": 1}, "mean_difference": 12.5, "mean_absolute_difference_as_percent_of_the_mean_size": 3.9, "mean_absolute_difference_in_changes_between_members_as_percent_of_their_mean_size": null}}}, {"quantity": "the lowest temperature at which the precursor by itself goes on depositing if its carbon can also become graphite with no barrier, in K", "methods_and_checks": ["Our own mean-field simulations of thermal ALD on one face of the film, every 25 °C from 50 to 650 °C, with rate constants from plane-wave DFT: rev-vdW-DF2's structures and vibrations, and each functional's single points. Doses are 10 Pa of the precursor for 2 s and 100 Pa of each co-reactant for 10 s. optB88-vdW is close kin to rev-vdW-DF2, and RPBE has no dispersion, which can give a molecule a false barrier to landing. The model has only the film's own surface and buries free carbon only where a quantity says so, so it can miss the decomposition that ends a real window. It assumes that by-products never return, so that an uphill cycle can run, that a dose of Si or B limits itself, and that just one layer of a compound film can react in a cycle, and mixes freely. It also assumes that H and a co-reactant's own species don't crowd the precursor's, though in DFT's layers they do. Many windows rest on that, so a note gives rev-vdW-DF2's value with shared crowding where it differs. Each cycle has its own list of steps, whose choice can change a carbon-bearing precursor's growth hundreds of times, and decide whether there is any. A full layer can jam, since a step's products need their whole size in it, which can give a false lack of growth. Growth can be very sensitive to those sizes: making one residue 7% smaller cut one cycle's a hundredfold, and giving fragments that differ only in H their own sizes, in place of one, moved some onsets by over 200 K, in several functionals alike. Growth counts as the film's where it's near its composition, the precursor doesn't go on depositing with its residues, and no one foreign solid stays favoured, with over one atom a nm² of its foreign elements on the face, through all the doses (in unlimited growth, the precursor's) of the last cycle, or of most of the last ones where they swing. One usually is after some dose, so a real film may be impure. Growth doesn't count as self-limited where a longer dose of the precursor, or of a co-reactant with Al or Zn, was found to raise the deposit steeply, to several layers. All four functionals put every checked deposition from a halide, a carbonyl or RuO4 too far uphill, by about half of its enthalpy's mean size, so a lack of growth, or etching, may be false even where they agree. This model missed our pass mark against published processes (70% of each outcome right, and temperatures within 50 K, better than guessing their median and 75% in order). So did an earlier version, whose cases guided its changes. It ran at its own doses, on flat faces, and is fitted to no case, but wasn't built blind to any. Growth counted, self-limited or not, at any temperature that the paper tried, unless one foreign solid stayed favoured. The figures are rev-vdW-DF2's. Its new cases are too few for a pass. Of 6 processes that grew the metal, it grew it in 3, but all of those are just old cases with one more dose. In 6 that grew an oxide or a nitride, it grew no metal, but nothing else either. For 7 precursors, its temperatures of decomposition were a mean 219 K from the published ones (42% of the absolute temperature; +162 K with its sign), or 120 K (23%; +40 K) if their carbon can become graphite, against 85 K for guessing their median. Many of the published ones are only upper bounds, and one is disputed. On the old cases, which are no test of the changes, it grew the metal in 19 of the 24 that did (RPBE in 4, and rev-vdW-DF2 in 2 if every adsorbate crowds every other), and wrongly in 3 of the 11 that didn't. It was off by 78 K (16%; +58 K) in 18 lowest reported temperatures of growth, against 47 K for guessing, and by 267 K (50%; +255 K) in 8 of decomposition, or 126 K (24%; +37 K) with graphite, against 86 K. Temperatures outside 50 to 650 °C count as those ends, and without graphite 9 of the 15 precursors didn't decompose below 650 °C. Most of the processes that grew the metal burn the ligands of Ru, Rh or Ir, and none confirms the model's growth from a chloride, or of a silicide or an aluminide. The model also missed our pass mark on published processes for Co, Cu, Ni, Pt, W and four nitrides, with no silicide or aluminide among them. They were listed beforehand, but the model was then changed after runs on closely related cycles, and a few weren't calculated. In rev-vdW-DF2 it grew the metal in 13 of 15 that did (7 if every adsorbate crowds every other, and 4 in RPBE), though two of those were only a Cu precursor's own decomposition. The count stayed at 13 until more of nitrogen's steps were added, which made it 14, but that came after these results had been seen, so the gain is no test. It grew the metal in just 2 of 12 more that had been set aside as poorer tests. It grew a conducting nitride in 2 of 10 that did, and only from 450 °C. Of 28 that gave an oxide, another nitride or nothing, it wrongly grew the conductor in 11 (4 with that crowding), and nothing in 14. With O₂ or O₃ as the only co-reactant, all 12 processes of Co, Cu, Ni and W really gave oxides, but it gave the metal in 7. It was off by a mean 122 K (23% of the absolute temperature; +89 K with its sign) in 11 lowest reported temperatures of growth, most of all on the nitrides, against 79 K for guessing their median. In 11 temperatures of decomposition, many only bounds and none on Cu or Ni, it was off by 264 K (51%; +264 K), or 135 K (26%; +84 K) with graphite, against 66 K. Those figures count as 650 °C the 2 that didn't grow below that, and the 7 that didn't decompose (1 with graphite)."], "members": [{"member": "Mo₃Si(110)", "note": "No temperature can be given in RPBE. Any metal from the precursor by itself grows at this compound face's rates, though it would soon cover the face, so such growth may be false. The precursor's carbon has no sink in the model's main runs, so any that stays shuts the face, and limits the growth by assumption. A lack of deposition by the precursor alone, or a window's upper end, is therefore no sign that it's stable. In the other limit, if its carbon can also become graphite with no barrier, which may be too easy, the precursor alone first goes on depositing at 250 °C in rev-vdW-DF2. Only bare C atoms and chains become graphite, so any other fragments can jam the face, and delay that by over 100 K. Near or below the simulated amounts of N*, DFT's layers rebuild the face or react, so their saturation is unsure, and a real face may go on reacting.", "rev-vdW-DF2": 523.0, "r²SCAN+rVV10": 623.0, "optB88-vdW": 573.0}, {"member": "Mo₅Si₃(110)", "note": "No temperature can be given in RPBE. Any metal from the precursor by itself grows at this compound face's rates, though it would soon cover the face, so such growth may be false. The precursor's carbon has no sink in the model's main runs, so any that stays shuts the face, and limits the growth by assumption. A lack of deposition by the precursor alone, or a window's upper end, is therefore no sign that it's stable. In the other limit, if its carbon can also become graphite with no barrier, which may be too easy, the precursor alone first goes on depositing at 475 °C in rev-vdW-DF2. Only bare C atoms and chains become graphite, so any other fragments can jam the face, and delay that by over 100 K. Near or below the simulated amounts of N*, DFT's layers rebuild the face or react, so their saturation is unsure, and a real face may go on reacting.", "rev-vdW-DF2": 748.0, "r²SCAN+rVV10": 823.0, "optB88-vdW": 798.0}], "agreement": {"margin": 25.0, "all methods": {"on_each_member's_sign": {"agree": 2, "disagree": 0}, "on_each_pair's_order": {"agree": 1, "disagree": 0}}, "r²SCAN+rVV10 against rev-vdW-DF2": {"on_each_member's_sign": {"agree": 2, "disagree": 0}, "on_each_pair's_order": {"agree": 1, "disagree": 0}, "mean_difference": 87.5, "mean_absolute_difference_as_percent_of_the_mean_size": 13.8, "mean_absolute_difference_in_changes_between_members_as_percent_of_their_mean_size": 11.1}, "optB88-vdW against rev-vdW-DF2": {"on_each_member's_sign": {"agree": 2, "disagree": 0}, "on_each_pair's_order": {"agree": 1, "disagree": 0}, "mean_difference": 50.0, "mean_absolute_difference_as_percent_of_the_mean_size": 7.9, "mean_absolute_difference_in_changes_between_members_as_percent_of_their_mean_size": 0.0}}}, {"quantity": "the width of the film's window of self-limited growth up to 400 °C, in K (25 for each temperature in it)", "methods_and_checks": ["Our own mean-field simulations of thermal ALD on one face of the film, every 25 °C from 50 to 650 °C, with rate constants from plane-wave DFT: rev-vdW-DF2's structures and vibrations, and each functional's single points. Doses are 10 Pa of the precursor for 2 s and 100 Pa of each co-reactant for 10 s. optB88-vdW is close kin to rev-vdW-DF2, and RPBE has no dispersion, which can give a molecule a false barrier to landing. The model has only the film's own surface and buries free carbon only where a quantity says so, so it can miss the decomposition that ends a real window. It assumes that by-products never return, so that an uphill cycle can run, that a dose of Si or B limits itself, and that just one layer of a compound film can react in a cycle, and mixes freely. It also assumes that H and a co-reactant's own species don't crowd the precursor's, though in DFT's layers they do. Many windows rest on that, so a note gives rev-vdW-DF2's value with shared crowding where it differs. Each cycle has its own list of steps, whose choice can change a carbon-bearing precursor's growth hundreds of times, and decide whether there is any. A full layer can jam, since a step's products need their whole size in it, which can give a false lack of growth. Growth can be very sensitive to those sizes: making one residue 7% smaller cut one cycle's a hundredfold, and giving fragments that differ only in H their own sizes, in place of one, moved some onsets by over 200 K, in several functionals alike. Growth counts as the film's where it's near its composition, the precursor doesn't go on depositing with its residues, and no one foreign solid stays favoured, with over one atom a nm² of its foreign elements on the face, through all the doses (in unlimited growth, the precursor's) of the last cycle, or of most of the last ones where they swing. One usually is after some dose, so a real film may be impure. Growth doesn't count as self-limited where a longer dose of the precursor, or of a co-reactant with Al or Zn, was found to raise the deposit steeply, to several layers. All four functionals put every checked deposition from a halide, a carbonyl or RuO4 too far uphill, by about half of its enthalpy's mean size, so a lack of growth, or etching, may be false even where they agree. This model missed our pass mark against published processes (70% of each outcome right, and temperatures within 50 K, better than guessing their median and 75% in order). So did an earlier version, whose cases guided its changes. It ran at its own doses, on flat faces, and is fitted to no case, but wasn't built blind to any. Growth counted, self-limited or not, at any temperature that the paper tried, unless one foreign solid stayed favoured. The figures are rev-vdW-DF2's. Its new cases are too few for a pass. Of 6 processes that grew the metal, it grew it in 3, but all of those are just old cases with one more dose. In 6 that grew an oxide or a nitride, it grew no metal, but nothing else either. For 7 precursors, its temperatures of decomposition were a mean 219 K from the published ones (42% of the absolute temperature; +162 K with its sign), or 120 K (23%; +40 K) if their carbon can become graphite, against 85 K for guessing their median. Many of the published ones are only upper bounds, and one is disputed. On the old cases, which are no test of the changes, it grew the metal in 19 of the 24 that did (RPBE in 4, and rev-vdW-DF2 in 2 if every adsorbate crowds every other), and wrongly in 3 of the 11 that didn't. It was off by 78 K (16%; +58 K) in 18 lowest reported temperatures of growth, against 47 K for guessing, and by 267 K (50%; +255 K) in 8 of decomposition, or 126 K (24%; +37 K) with graphite, against 86 K. Temperatures outside 50 to 650 °C count as those ends, and without graphite 9 of the 15 precursors didn't decompose below 650 °C. Most of the processes that grew the metal burn the ligands of Ru, Rh or Ir, and none confirms the model's growth from a chloride, or of a silicide or an aluminide. The model also missed our pass mark on published processes for Co, Cu, Ni, Pt, W and four nitrides, with no silicide or aluminide among them. They were listed beforehand, but the model was then changed after runs on closely related cycles, and a few weren't calculated. In rev-vdW-DF2 it grew the metal in 13 of 15 that did (7 if every adsorbate crowds every other, and 4 in RPBE), though two of those were only a Cu precursor's own decomposition. The count stayed at 13 until more of nitrogen's steps were added, which made it 14, but that came after these results had been seen, so the gain is no test. It grew the metal in just 2 of 12 more that had been set aside as poorer tests. It grew a conducting nitride in 2 of 10 that did, and only from 450 °C. Of 28 that gave an oxide, another nitride or nothing, it wrongly grew the conductor in 11 (4 with that crowding), and nothing in 14. With O₂ or O₃ as the only co-reactant, all 12 processes of Co, Cu, Ni and W really gave oxides, but it gave the metal in 7. It was off by a mean 122 K (23% of the absolute temperature; +89 K with its sign) in 11 lowest reported temperatures of growth, most of all on the nitrides, against 79 K for guessing their median. In 11 temperatures of decomposition, many only bounds and none on Cu or Ni, it was off by 264 K (51%; +264 K), or 135 K (26%; +84 K) with graphite, against 66 K. Those figures count as 650 °C the 2 that didn't grow below that, and the 7 that didn't decompose (1 with graphite)."], "members": [{"member": "Mo₃Si(110)", "note": "Any metal from the precursor by itself grows at this compound face's rates, though it would soon cover the face, so such growth may be false. The precursor's carbon has no sink in the model's main runs, so any that stays shuts the face, and limits the growth by assumption. A lack of deposition by the precursor alone, or a window's upper end, is therefore no sign that it's stable. In the other limit, if its carbon can also become graphite with no barrier, which may be too easy, the precursor alone first goes on depositing at 250 °C in rev-vdW-DF2. Only bare C atoms and chains become graphite, so any other fragments can jam the face, and delay that by over 100 K. Near or below the simulated amounts of N*, DFT's layers rebuild the face or react, so their saturation is unsure, and a real face may go on reacting.", "rev-vdW-DF2": 0.0, "r²SCAN+rVV10": 0.0, "optB88-vdW": 0.0, "RPBE": 0.0}, {"member": "Mo₅Si₃(110)", "note": "Any metal from the precursor by itself grows at this compound face's rates, though it would soon cover the face, so such growth may be false. The precursor's carbon has no sink in the model's main runs, so any that stays shuts the face, and limits the growth by assumption. A lack of deposition by the precursor alone, or a window's upper end, is therefore no sign that it's stable. In the other limit, if its carbon can also become graphite with no barrier, which may be too easy, the precursor alone first goes on depositing at 475 °C in rev-vdW-DF2. Only bare C atoms and chains become graphite, so any other fragments can jam the face, and delay that by over 100 K. Near or below the simulated amounts of N*, DFT's layers rebuild the face or react, so their saturation is unsure, and a real face may go on reacting.", "rev-vdW-DF2": 0.0, "r²SCAN+rVV10": 0.0, "optB88-vdW": 0.0, "RPBE": 0.0}], "agreement": {"margin": 25.0, "all methods but RPBE": {"on_each_member's_sign": {"agree": 0, "disagree": 0, "too_close_to_tell": 2}, "on_each_pair's_order": {"agree": 0, "disagree": 0, "too_close_to_tell": 1}}, "all methods": {"on_each_member's_sign": {"agree": 0, "disagree": 0, "too_close_to_tell": 2}, "on_each_pair's_order": {"agree": 0, "disagree": 0, "too_close_to_tell": 1}}, "r²SCAN+rVV10 against rev-vdW-DF2": {"on_each_member's_sign": {"agree": 0, "disagree": 0, "too_close_to_tell": 2}, "on_each_pair's_order": {"agree": 0, "disagree": 0, "too_close_to_tell": 1}, "mean_difference": 0.0, "mean_absolute_difference_as_percent_of_the_mean_size": null, "mean_absolute_difference_in_changes_between_members_as_percent_of_their_mean_size": null}, "optB88-vdW against rev-vdW-DF2": {"on_each_member's_sign": {"agree": 0, "disagree": 0, "too_close_to_tell": 2}, "on_each_pair's_order": {"agree": 0, "disagree": 0, "too_close_to_tell": 1}, "mean_difference": 0.0, "mean_absolute_difference_as_percent_of_the_mean_size": null, "mean_absolute_difference_in_changes_between_members_as_percent_of_their_mean_size": null}, "RPBE against rev-vdW-DF2": {"on_each_member's_sign": {"agree": 0, "disagree": 0, "too_close_to_tell": 2}, "on_each_pair's_order": {"agree": 0, "disagree": 0, "too_close_to_tell": 1}, "mean_difference": 0.0, "mean_absolute_difference_as_percent_of_the_mean_size": null, "mean_absolute_difference_in_changes_between_members_as_percent_of_their_mean_size": null}}}]}